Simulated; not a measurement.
{"formula": "RaGdCuTe3", "space_group": "Cmcm", "property": "magnetic ground state among collinear orders", "method": {"name": "r²SCAN+rVV10", "program": "dft", "known_error": "On compounds whose moments are Gd's in our tests, it told rightly whether a magnet has a net moment or is an antiferromagnet in 74 of 88, and gave a net moment to 14 of the 68 antiferromagnets."}, "notes": ["The moments are spins alone, and a site's is that within a sphere whose radius is about 0.4 of its atom's shortest bond.", "The values with spin–orbit coupling rest on a further run, with no atom moved and the spins started along c. All the others leave it out.", "Nearly all the compounds of Ra from which the hull is built are copies of like elements' compounds, so a missing competing phase is likelier than usual.", "Without spin–orbit coupling, a narrow gap in r²SCAN+rVV10 of a compound of Sb, Te, Hg or Tl can be too wide as well as too narrow.", "With spin–orbit coupling a gap in r²SCAN+rVV10 is usually too narrow, so it needn't be nearer the real one than the gap without."], "caution": "Some of these results are doubtful; see the notes after them.", "structure": {"cell": {"a": 4.466, "b": 15.094, "c": 11.478}, "sites": [["Ra", "4c", 0, 0.2533, 0.25], ["Gd", "4a", 0, 0, 0], ["Cu", "4c", 0, 0.535, 0.25], ["Te", "4c", 0, 0.9354, 0.25], ["Te", "8f", 0, 0.3646, 0.561]], "relaxed_in": "r²SCAN+rVV10", "starting_structure": "a guess, made by putting other elements into another crystal's structure, with its cell estimated from like compounds, by learned potentials and a fit to DFT's volumes"}, "values": {"magnetic_order": "antiferromagnetic", "kind_of_order_is_decided_in_this_method": false, "net_moment_μB_per_formula_unit": 0.0, "site_moments_μB": {"Gd": [7.01, -7.01]}, "with_spin_orbit": {"sizes_of_spin_moments_μB": {"Gd": 6.98}}, "without_it_on_the_same_k_points": {"sizes_of_spin_moments_μB": {"Gd": 7.01}}, "list_of_orders": [{"order": "the ground state's order (spins opposed in all of the Gd–Gd pairs at 4.47 Å, all at 5.74 Å and half at 7.87 Å)", "energy_meV_per_magnetic_atom": -1.2}, {"order": "spins opposed in none of the Gd–Gd pairs at 4.47 Å, all at 5.74 Å and none at 7.87 Å", "energy_meV_per_magnetic_atom": -1.0}, {"order": "spins opposed in none of the Gd–Gd pairs at 4.47 Å, all at 5.74 Å and all at 7.87 Å", "energy_meV_per_magnetic_atom": -0.9}, {"order": "spins opposed in all of the Gd–Gd pairs at 4.47 Å, half at 5.74 Å and half at 7.87 Å", "energy_meV_per_magnetic_atom": -0.9}, {"order": "parallel spins", "energy_meV_per_magnetic_atom": 0}]}, "ground_state": {"method": "r²SCAN+rVV10", "program": "dft", "energy_above_hull_meV_per_atom": 0}, "notes_on_the_results": {"notes": ["By their coarse meshes of k-points, the list's energies can be several meV off.", "The magnetic order is undecided, since the lowest states are too close to rank with confidence. One of them has a net moment of 7.0 μB per formula unit, and the values are for another. Spins are opposed in all of the Gd–Gd pairs at 4.47 Å and in all at 5.74 Å. The spins form alternating (112) layers, 3.4 Å apart. The pairs that Te bridges at over 140° are Gd–Te–Gd at 5.74 Å (142°), all opposed.", "This is the lowest state found from nine collinear starts. The list's distances and energies, per Gd, are from rougher runs with fewer k-points, on the structure relaxed from parallel spins. With the full k-points, and relaxed only where that promised a gain, this state lies 1.0 meV per Gd below parallel spins. Relaxing this order promised next to no gain, so its structure is the one to which the parallel start relaxed. The gap depends on the order: in r²SCAN+rVV10 and on the same k-points, another state, with a net moment of 7.0 μB per formula unit, has a gap that is 0.24 eV narrower. The list leaves out further states, from −0.6 up.", "The ground state's band edges weren't searched for again with spin–orbit coupling, so its gap with that may be too wide."]}}